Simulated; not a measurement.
{"material": "Pm-3m NdB₆(111) on Pmc2₁ ScAlN₂(100) [wurtzite (11-20)]", "family": "metals on semiconductors and insulators", "design": {"substrate": "ScAlN2", "film": "NdB6", "fit": 1}, "method": "One abrupt interface between two stoichiometric slabs in vacuum, at 0 K, with the film strained to the substrate. Indices are on the axes of each space group's standard setting. Each crystal was relaxed beforehand in r²SCAN+rVV10 in VASP. The learned potential PET-MAD ranked its faces and endings, and with D3 chose the arrangement, and but for magnetic metals and some other magnets set the film's thinning and inner displacements and each slab's far face, which DFT holds as they are. r²SCAN+rVV10 in our DFT code (PAW, 480 eV, dipole correction) relaxed up to 6 Å on each side of the interface, and the same atoms of each slab alone, for up to three pairs of endings. The values are those of the pair with the highest work of separation less the cost of its two cuts, which is the potential's less what the bare slabs gain in DFT. Band edges are those of the unstrained bulk crystals in HSE06, plus any spin–orbit shift from r²SCAN in VASP, lined up by the atoms' potentials in each slab's middle, and followed to the interface along any field there.", "check_against_measurements": {"summary": "The barriers were compared with published measurements on 249 pairs, whatever face was measured and with a pair's two barriers related by its measured gap, and were 0.45 eV off for electrons and 0.53 for holes (root mean square), with the largest misses on wide gaps. Their differences between two substrates under one metal beat predicting none, though for electrons only narrowly without the gaps of over 5 eV, but those between two metals on one substrate didn't: they were 0.44 eV off against 0.38, though 70% of those measured at 0.2 eV or more had the right sign. The works were compared with those of 62 pairs, mostly from liquid drops on ceramics or glass and then raised by 28% (the median by which the solid metals' calculated surface energies exceed their liquids' measured surface tensions), and were 0.76 J/m² too high on average, most of all on nitrides, SiC and diamond, and their differences were worse than predicting none (1.04 against 0.54 J/m²). The dipole is unchecked. Where two metals' barriers were calculated to differ by 0.65 eV or more, the measured difference was typically a third of that, so a ranking of metals is the calculation's, and may not hold in real contacts. The 25 electron barriers that were calculated at 0.6 eV or less, with 1.5 eV or more for holes, were 0.5 eV too low on average. About a fifth of the library was added after this comparison: most of its magnets, ordered alloys and semimetals, every crystal of over 24 atoms, and those with Pr, Nd or a noble gas. Eleven electron barriers with those metals, seven of them Cr's, were then 0.77 eV off, or 0.43 without Cr on BN, which was 2.2 eV too low. Three more were stopped unfinished.", "properties": {"electron barrier": {"bar": "missed, with an error in a change of substrate of 0.63 eV, against a bar of 0.40 and 1.31 for predicting no change", "least_change_taken_as_resolved": "0.65 eV"}, "hole barrier": {"bar": "missed, with an error in a change of substrate of 0.80 eV, against a bar of 0.40 and 1.71 for predicting no change", "least_change_taken_as_resolved": "0.8 eV"}}, "failed": {"a barrier's change between two metals on one substrate": "an error of 0.44 eV, against a bar of 0.40 and 0.38 for predicting no change", "work of separation": "an error in a change of 1.04 J/m², against a bar of 0.45 and 0.54 for predicting no change"}}, "known_limit": "Against measurements of liquid metals on crystals with a gap, this method's works of separation did worse than predicting no change. They are those of ideal, clean faces, and can be many times the measured ones, above all on diamond, SiC and nitrides.", "warnings": ["Under this face, ScAlN₂'s ordered cell has planes with unlike shares of Sc and Al, where a random alloy's are alike. So its bare levels and the values belong to this ordering and ending, and needn't be the alloy's.", "The 4f electrons of Nd are held in the core, as for a trivalent atom, by pslibrary's PAW files with an added f projector that was set by agreement with VASP.", "ScAlN₂ is a small ordered cell, which stands for a crystal whose mixed atoms are usually disordered. Its gap and band edges may differ from a random one's by a few tenths of an eV.", "Nothing tests how far the two crystals would react in time, or whether this interface could be grown. Other faces, endings or oxygen contents can give very different values."], "caution": "Some of these results are doubtful; see the notes after them.", "substrate": {"formula": "ScAlN2", "space_group": "Pmc2_1", "lattice_lengths_A": [3.322, 5.916, 4.934], "face": "(100)", "cells_in_the_ending": 1, "outer_planes_before_relaxing": "Al₂N₂, Sc₂N₂ at 1.7 Å", "on_the_relaxed_bare_face": "each element's outermost atom lies at a depth of 0.0 Å for N, 0.3 Å for Al and 1.6 Å for Sc", "hse06_gap_eV": 4.21, "r2scan_rvv10_gap_without_spin_orbit_coupling_eV": 3.37, "spin_orbit_coupling_included": false, "bare_ionisation_energy_eV": 6.84, "bare_electron_affinity_eV": 2.63}, "film": {"formula": "NdB6", "space_group": "Pm-3m", "lattice_lengths_A": [4.124, 4.124, 4.124], "face": "(111)", "cells_in_the_ending": 1, "outer_planes_before_relaxing": "B₃, Nd at 0.5 Å, B₃ at 1.0 Å, B₃ at 2.4 Å", "on_the_relaxed_bare_face": "each element's outermost atom lies at a depth of 0.0 Å for B and 0.5 Å for Nd", "note": "The lattice lengths are the unstrained crystal's, and the bare levels the strained film's.", "bare_work_function_eV": 4.08}, "fit": "2 cells of NdB₆(111) on 2 of ScAlN₂(100), with [10-1] along [010], in 58.4 Å² and 166 atoms; the film is strained by +1.4% and −2.3% in the plane and +0.3% along its normal", "values": {"electron_barrier_eV": 1.59, "hole_barrier_eV": 2.62, "work_of_separation_J_per_m2": 1.82, "shortest_distance_across_A": 1.57, "interface_dipole_eV": -0.14}, "standard_errors": {}, "definitions": {"electron_barrier_eV": "The substrate's conduction edge less the Fermi level.", "hole_barrier_eV": "The Fermi level less the substrate's valence edge.", "work_of_separation_J_per_m2": "The energy to part the interface into two relaxed slabs, with the film still strained.", "shortest_distance_across_A": "The shortest distance between an atom of the substrate and one of the film.", "interface_dipole_eV": "How far joining raises the film's levels against the substrate's, from where a common vacuum level puts them."}, "search": ["the learned potential PET-MAD, with D3's dispersion, relaxed 32 placings of 2 pairs of endings, and has a work of separation of 1.95 J/m² for this one", "ScAlN₂ ends, before relaxing and in one cell of its face, in Al₂N₂, Sc₂N₂ at 1.7 Å", "NdB₆ ends, before relaxing and in one cell of its face, in B₃, Nd at 0.5 Å, B₃ at 1.0 Å, B₃ at 2.4 Å", "ScAlN₂'s indices are on its ordered cell's axes, and its (100) is the (11-20) face of its parent wurtzite", "the potential has no spin, and was given La in place of Nd"], "other_endings": ["in the same DFT with ScAlN₂ ending in Sc₂N₂, Al₂N₂ at 1.7 Å, which ranks 0.22 J/m² behind: electron barrier 2.39 eV, hole barrier 1.82 eV, dipole +1.97 eV and work of separation 1.60 J/m², with a bare ionisation energy of 3.93 eV for ScAlN₂ and B–N nearest across (its joined cell's furthest atom, of N, moved 0.71 Å; less sure, for states deep in a bare slab's gap)"], "bonding": "shortest distance across 1.57 Å (B–N, the film's atom first); contacts within 1.17 times their covalent radii and 0.7 Å of both atoms' shortest: B–N 5.1 per nm² at 1.57–1.59 Å, B–Al 5.1 per nm² at 2.18–2.29 Å, Nd–N 1.7 per nm² at 2.36 Å", "structure": {"cell_A": [[0.0, 5.916, 0.0], [-9.868, 0.0, 0.0], [0.0, 0.0, 44.8]], "symbols": "Sc Sc N N Al Al N N Sc Sc N N Al Al N N Sc Sc N N Al Al N N Sc Sc N N Al Al N N Sc Sc N N Al Al N N Sc Sc N N Al Al N N Sc Sc N N Al Al N N Sc Sc N N Al Al N N Sc Sc N N Al Al N N Sc Sc N N Al Al N N Sc Sc N N Al Al N N Sc Sc N N Al Al N N B B B Nd B B B B B B Nd B B B B B B Nd B B B B B B Nd B B B B B B Nd B B B B B B Nd B B B B B B Nd B B B B B B Nd B B B B B B Nd B B B B B B Nd B B B", "substrate_atoms": 96, "positions_from_the_learned_potential_A": [[-0.03, 4.91, 7.17], [-2.5, 1.01, 7.17], [-2.86, 4.94, 7.3], [-0.39, 0.98, 7.3], [-2.41, 3.93, 8.85], [-4.88, 1.99, 8.85], [-0.51, 3.79, 8.81], [-2.98, 2.12, 8.8], [-0.01, 4.88, 10.51], [-2.48, 1.04, 10.51], [-2.78, 4.83, 10.53], [-0.31, 1.09, 10.53], [-2.38, 3.9, 12.17], [-4.84, 2.01, 12.17], [-0.5, 3.78, 12.17], [-2.96, 2.13, 12.17], [-0.0, 4.88, 13.83], [-2.47, 1.04, 13.83], [-2.77, 4.83, 13.83], [-0.31, 1.09, 13.83], [-2.38, 3.9, 15.49], [-4.84, 2.01, 15.49], [-0.5, 3.78, 15.49], [-2.96, 2.13, 15.49], [-0.0, 4.88, 17.15], [-2.47, 1.04, 17.15], [-2.77, 4.83, 17.15], [-0.31, 1.09, 17.15], [-2.38, 3.9, 18.82], [-4.84, 2.01, 18.82], [-0.5, 3.78, 18.82], [-2.96, 2.13, 18.82], [-0.0, 4.88, 20.48], [-2.47, 1.04, 20.48], [-2.77, 4.83, 20.48], [-0.31, 1.09, 20.48], [-2.38, 3.9, 22.08], [-4.85, 2.01, 22.11], [-0.5, 3.79, 22.15], [-2.97, 2.12, 22.16], [-0.12, 4.88, 23.83], [-2.46, 1.1, 23.86], [-2.73, 4.89, 23.71], [-0.31, 1.1, 23.78], [-2.38, 3.98, 25.3], [-4.91, 2.01, 25.26], [-0.51, 3.7, 25.51], [-3.11, 2.32, 25.38], [-4.97, 4.91, 7.17], [-7.43, 1.01, 7.17], [-7.79, 4.94, 7.3], [-5.33, 0.98, 7.3], [-7.35, 3.93, 8.85], [-9.82, 1.99, 8.85], [-5.45, 3.79, 8.81], [-7.92, 2.12, 8.8], [-4.94, 4.88, 10.51], [-7.41, 1.04, 10.51], [-7.71, 4.83, 10.53], [-5.25, 1.09, 10.53], [-7.31, 3.9, 12.17], [-9.78, 2.01, 12.17], [-5.43, 3.78, 12.17], [-7.9, 2.13, 12.17], [-4.94, 4.88, 13.83], [-7.4, 1.04, 13.83], [-7.71, 4.83, 13.83], [-5.24, 1.09, 13.83], [-7.31, 3.9, 15.49], [-9.78, 2.01, 15.49], [-5.43, 3.78, 15.49], [-7.9, 2.13, 15.49], [-4.94, 4.88, 17.15], [-7.4, 1.04, 17.15], [-7.71, 4.83, 17.15], [-5.24, 1.09, 17.15], [-7.31, 3.9, 18.82], [-9.78, 2.01, 18.82], [-5.43, 3.78, 18.82], [-7.9, 2.13, 18.82], [-4.94, 4.88, 20.48], [-7.4, 1.04, 20.48], [-7.71, 4.83, 20.48], [-5.24, 1.09, 20.48], [-7.32, 3.88, 22.08], [-9.78, 2.01, 22.12], [-5.44, 3.8, 22.19], [-7.89, 2.1, 22.19], [-4.87, 4.87, 23.84], [-7.46, 0.93, 23.82], [-7.85, 4.79, 23.71], [-5.31, 1.02, 23.71], [-7.39, 3.65, 25.04], [-0.0, 1.88, 25.49], [-5.62, 3.76, 25.43], [-8.0, 1.99, 25.55], [-8.5, 4.5, 37.63], [-2.19, 2.35, 37.63], [-8.51, 0.2, 37.63], [-1.43, 5.3, 37.21], [-9.17, 3.21, 36.88], [-0.77, 2.35, 36.86], [-9.17, 1.48, 36.88], [-0.27, 1.48, 35.39], [-8.66, 2.35, 35.4], [-0.27, 3.22, 35.39], [-3.05, 2.34, 34.85], [-0.91, 0.28, 34.41], [-2.41, 5.31, 34.41], [-0.91, 4.43, 34.41], [-1.9, 4.43, 32.96], [-0.41, 5.31, 32.97], [-1.9, 0.27, 32.96], [-9.62, 2.35, 32.45], [-2.55, 3.23, 31.97], [-8.97, 5.31, 31.97], [-2.54, 1.47, 31.98], [-8.46, 4.43, 30.55], [-2.03, 2.35, 30.55], [-8.47, 0.29, 30.54], [-1.38, 5.31, 29.87], [-9.09, 3.25, 29.56], [-0.73, 2.37, 29.54], [-9.11, 1.49, 29.56], [-0.22, 1.49, 28.05], [-8.58, 2.37, 28.15], [-0.21, 3.27, 28.12], [-7.95, 5.44, 27.78], [-0.87, 0.27, 27.08], [-2.28, 5.29, 27.11], [-0.75, 4.36, 26.88], [-3.57, 1.54, 37.63], [-7.12, 5.31, 37.63], [-3.57, 3.15, 37.63], [-6.37, 2.34, 37.21], [-4.24, 0.25, 36.88], [-5.71, 5.31, 36.86], [-4.24, 4.44, 36.88], [-5.21, 4.44, 35.39], [-3.72, 5.31, 35.4], [-5.2, 0.26, 35.39], [-7.99, 5.3, 34.85], [-5.84, 3.23, 34.41], [-7.34, 2.35, 34.41], [-5.84, 1.47, 34.41], [-6.84, 1.47, 32.96], [-5.34, 2.35, 32.97], [-6.84, 3.23, 32.96], [-4.69, 5.31, 32.45], [-7.47, 0.28, 31.97], [-4.04, 2.35, 31.97], [-7.47, 4.43, 31.97], [-3.53, 1.43, 30.56], [-6.97, 5.31, 30.55], [-3.54, 3.21, 30.53], [-6.28, 2.33, 29.9], [-4.16, 0.23, 29.57], [-5.66, 5.29, 29.54], [-4.18, 4.39, 29.51], [-5.2, 4.44, 28.07], [-3.67, 5.28, 28.05], [-5.16, 0.29, 28.09], [-3.02, 2.18, 27.77], [-5.83, 3.33, 26.91], [-7.37, 2.25, 26.97], [-5.79, 1.55, 27.19]], "relaxed_positions_A": [[-0.03, 4.91, 7.17], [-2.5, 1.01, 7.17], [-2.86, 4.94, 7.3], [-0.39, 0.98, 7.3], [-2.41, 3.93, 8.85], [-4.88, 1.99, 8.85], [-0.51, 3.79, 8.81], [-2.98, 2.12, 8.8], [-0.01, 4.88, 10.51], [-2.48, 1.04, 10.51], [-2.78, 4.83, 10.53], [-0.31, 1.09, 10.53], [-2.38, 3.9, 12.17], [-4.84, 2.01, 12.17], [-0.5, 3.78, 12.17], [-2.96, 2.13, 12.17], [-0.0, 4.88, 13.83], [-2.47, 1.04, 13.83], [-2.77, 4.83, 13.83], [-0.31, 1.09, 13.83], [-2.38, 3.9, 15.49], [-4.84, 2.01, 15.49], [-0.5, 3.78, 15.49], [-2.96, 2.13, 15.49], [-0.0, 4.88, 17.15], [-2.47, 1.04, 17.15], [-2.77, 4.83, 17.15], [-0.31, 1.09, 17.15], [-2.38, 3.9, 18.82], [-4.84, 2.01, 18.82], [-0.5, 3.78, 18.82], [-2.96, 2.13, 18.82], [-0.0, 4.88, 20.48], [-2.47, 1.04, 20.48], [-2.77, 4.83, 20.48], [-0.31, 1.09, 20.48], [-2.37, 3.89, 22.1], [-4.84, 2.01, 22.11], [-0.49, 3.79, 22.15], [-2.96, 2.12, 22.15], [-0.09, 4.88, 23.85], [-2.46, 1.08, 23.87], [-2.74, 4.89, 23.71], [-0.3, 1.09, 23.76], [-2.37, 3.97, 25.31], [-4.89, 2.01, 25.27], [-0.49, 3.68, 25.5], [-3.08, 2.3, 25.39], [-4.97, 4.91, 7.17], [-7.43, 1.01, 7.17], [-7.79, 4.94, 7.3], [-5.33, 0.98, 7.3], [-7.35, 3.93, 8.85], [-9.82, 1.99, 8.85], [-5.45, 3.79, 8.81], [-7.92, 2.12, 8.8], [-4.94, 4.88, 10.51], [-7.41, 1.04, 10.51], [-7.71, 4.83, 10.53], [-5.25, 1.09, 10.53], [-7.31, 3.9, 12.17], [-9.78, 2.01, 12.17], [-5.43, 3.78, 12.17], [-7.9, 2.13, 12.17], [-4.94, 4.88, 13.83], [-7.4, 1.04, 13.83], [-7.71, 4.83, 13.83], [-5.24, 1.09, 13.83], [-7.31, 3.9, 15.49], [-9.78, 2.01, 15.49], [-5.43, 3.78, 15.49], [-7.9, 2.13, 15.49], [-4.94, 4.88, 17.15], [-7.4, 1.04, 17.15], [-7.71, 4.83, 17.15], [-5.24, 1.09, 17.15], [-7.31, 3.9, 18.82], [-9.78, 2.01, 18.82], [-5.43, 3.78, 18.82], [-7.9, 2.13, 18.82], [-4.94, 4.88, 20.48], [-7.4, 1.04, 20.48], [-7.71, 4.83, 20.48], [-5.24, 1.09, 20.48], [-7.31, 3.87, 22.09], [-9.77, 2.02, 22.13], [-5.43, 3.79, 22.16], [-7.88, 2.1, 22.17], [-4.9, 4.87, 23.84], [-7.45, 0.94, 23.82], [-7.82, 4.78, 23.73], [-5.3, 1.03, 23.71], [-7.4, 3.67, 25.14], [0.01, 1.85, 25.48], [-5.59, 3.75, 25.4], [-7.97, 1.94, 25.56], [-8.54, 4.53, 37.62], [-2.22, 2.38, 37.62], [-8.54, 0.23, 37.62], [-1.46, 5.33, 37.2], [-9.2, 3.24, 36.87], [-0.8, 2.38, 36.85], [-9.2, 1.52, 36.87], [-0.3, 1.51, 35.38], [-8.69, 2.38, 35.39], [-0.3, 3.25, 35.38], [-3.09, 2.37, 34.84], [-0.94, 0.31, 34.4], [-2.44, 5.34, 34.4], [-0.94, 4.46, 34.4], [-1.93, 4.46, 32.95], [-0.44, 5.34, 32.96], [-1.93, 0.3, 32.96], [-9.65, 2.38, 32.44], [-2.56, 3.26, 31.98], [-9.0, 5.34, 31.98], [-2.55, 1.51, 32.0], [-8.48, 4.47, 30.55], [-2.04, 2.38, 30.57], [-8.49, 0.32, 30.57], [-1.38, 5.32, 29.83], [-9.09, 3.28, 29.57], [-0.73, 2.39, 29.56], [-9.09, 1.52, 29.6], [-0.22, 1.48, 28.12], [-8.57, 2.39, 28.17], [-0.2, 3.29, 28.13], [-7.93, 5.54, 27.87], [-0.82, 0.27, 27.09], [-2.26, 5.3, 27.11], [-0.69, 4.39, 26.9], [-3.6, 1.57, 37.62], [-7.15, 5.34, 37.62], [-3.61, 3.18, 37.62], [-6.4, 2.37, 37.2], [-4.27, 0.28, 36.87], [-5.74, 5.34, 36.85], [-4.27, 4.47, 36.87], [-5.24, 4.47, 35.38], [-3.76, 5.34, 35.39], [-5.24, 0.29, 35.38], [-8.02, 5.33, 34.84], [-5.87, 3.26, 34.4], [-7.37, 2.38, 34.4], [-5.87, 1.5, 34.4], [-6.87, 1.5, 32.95], [-5.38, 2.38, 32.96], [-6.87, 3.26, 32.96], [-4.72, 5.34, 32.44], [-7.49, 0.31, 31.99], [-4.06, 2.38, 31.97], [-7.49, 4.46, 31.99], [-3.53, 1.46, 30.57], [-6.96, 5.35, 30.58], [-3.56, 3.23, 30.52], [-6.27, 2.38, 29.96], [-4.13, 0.25, 29.59], [-5.66, 5.34, 29.57], [-4.18, 4.41, 29.52], [-5.22, 4.5, 28.07], [-3.65, 5.31, 28.07], [-5.17, 0.37, 28.14], [-3.0, 2.16, 27.75], [-5.88, 3.41, 26.9], [-7.37, 2.33, 26.99], [-5.75, 1.64, 27.24]], "largest_force_eV_per_A": 0.036}, "notes_on_the_results": {"warnings": ["The slab of ScAlN₂ carries a field, by which its levels are put 0.18 eV lower at the interface than in its middle. The values are less sure for that."]}, "run_times": ["structure search with the learned potential PET-MAD and D3 (166 atoms): 385 s on 16 vCPUs (AMD EPYC).", "r²SCAN+rVV10 potentials and edges of a bulk crystal in our DFT code (8 atoms): 4 s on 16 vCPUs (AMD EPYC).", "HSE06 band edges of a bulk crystal in our DFT code (8 atoms): 5 s on 16 vCPUs (AMD EPYC).", "r²SCAN+rVV10 relaxation of a slab in our DFT code, 5 runs (70 to 166 atoms): 60 to 422 s each on 16 vCPUs (AMD EPYC).", "r²SCAN+rVV10 single point of a slab in our DFT code, 5 runs (70 to 166 atoms): 31 to 263 s each on 16 vCPUs (AMD EPYC, Intel Xeon)."]}